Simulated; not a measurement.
{"material": "amorphous As₂₆Se₇₄", "family": "chalcogenide glasses", "design": {"Ge": 0, "As": 26, "Sb": 0, "Si": 0, "Ga": 0, "chalcogens": {"Se": 100}}, "nominal_atomic_percent": {"As": 26, "Se": 74.0}, "method": "One small cell of this glass, which a learned potential quenched from the melt. r²SCAN-D3 in the DFT code relaxed the atoms without spin, in a cell whose volume the potential had set, and HSE06 was run on the result. A gap lies between a cell's highest filled and lowest empty levels at Γ. The gap without tail states leaves about four orbitals per hundred atoms out of each band. The formation energy is from the elements' crystals, with no correction. The quench is many orders of magnitude faster than any real melt's, and the glass has no hydrogen or pores, so a deposited film may be denser or lighter. This composition may crystallise or unmix when it is really melted. In tests r²SCAN-D3 lowered the potential's resting cells by 20 to 75 meV/atom, so the potential's structures are approximate.", "check_against_measurements": "None of these values has been checked against measurements.", "atoms_in_the_cell": {"As": 20, "Se": 57}, "shows_crystalline_order": false, "formation_energy_ev_per_atom": 0.025, "r2scan_gap_ev": 0.1, "r2scan_gap_without_tail_states_ev": 1.617, "hse06_gap_ev": 0.207, "hse06_gap_without_tail_states_ev": 2.162, "relaxation": {"converged": true, "steps": 26, "energy_change_ev": -2.725, "largest_force_left_ev_per_angstrom": 0.055}, "structure_from_the_learned_potential": {"cubic_cell_side_angstrom": 13.326, "positions_angstrom": {"As": [[9.789, 0.802, 6.181], [2.235, 0.575, 0.337], [9.731, 7.23, 11.483], [10.502, 10.454, 5.304], [0.952, 12.267, 8.378], [12.815, 8.059, 6.811], [0.788, 3.473, 1.991], [12.429, 5.507, 9.599], [7.543, 5.905, 2.359], [1.335, 10.627, 12.562], [5.91, 9.093, 8.237], [7.818, 8.972, 0.625], [3.517, 2.716, 11.156], [6.163, 11.92, 12.727], [6.147, 6.51, 5.478], [8.91, 13.01, 10.055], [13.102, 2.303, 5.384], [2.647, 7.382, 13.222], [9.239, 6.266, 8.23], [6.901, 1.664, 4.704]], "Se": [[1.215, 7.066, 1.806], [4.798, 8.537, 6.223], [8.036, 1.827, 12.543], [2.403, 10.93, 5.551], [11.596, 3.637, 12.557], [3.222, 12.356, 1.942], [4.106, 3.317, 5.483], [11.134, 8.149, 5.075], [8.12, 4.935, 4.439], [9.771, 0.249, 12.241], [13.183, 5.34, 0.761], [0.54, 9.623, 10.455], [4.423, 0.232, 8.623], [9.984, 8.287, 9.324], [10.815, 2.961, 5.822], [7.315, 11.293, 10.672], [9.261, 4.861, 0.956], [4.098, 5.474, 0.26], [1.439, 7.427, 5.512], [3.93, 10.402, 8.973], [9.936, 9.243, 12.835], [12.186, 2.034, 1.767], [4.023, 9.075, 0.986], [2.349, 12.606, 11.617], [7.319, 6.996, 11.37], [0.262, 4.323, 4.162], [10.776, 11.598, 9.341], [0.037, 2.492, 11.593], [5.134, 4.851, 6.932], [10.175, 4.606, 9.715], [12.646, 10.616, 2.141], [8.088, 10.061, 5.367], [7.403, 10.895, 7.451], [12.755, 0.664, 3.618], [12.235, 0.094, 8.999], [2.252, 0.996, 8.122], [8.86, 0.42, 3.984], [4.282, 4.185, 3.279], [4.553, 6.47, 3.656], [7.692, 1.674, 6.992], [3.635, 0.705, 3.564], [5.425, 1.978, 9.833], [4.232, 1.877, 13.295], [1.718, 9.241, 4.068], [8.612, 8.062, 2.727], [5.055, 9.791, 12.332], [0.222, 3.379, 9.402], [10.477, 11.047, 2.908], [8.47, 2.674, 1.365], [4.411, 4.97, 11.295], [12.591, 11.63, 13.318], [0.364, 11.999, 6.035], [2.525, 8.626, 9.642], [7.537, 11.296, 1.294], [12.532, 5.69, 7.2], [7.008, 6.044, 9.228], [5.407, 13.056, 4.773]]}}, "structure_relaxed_by_dft": {"cubic_cell_side_angstrom": 13.326, "positions_angstrom": {"As": [[9.764, 0.922, 5.771], [2.54, 0.765, 0.674], [9.918, 6.985, 11.2], [10.022, 10.242, 5.632], [0.592, 12.082, 8.214], [12.946, 8.17, 6.805], [0.871, 3.595, 1.736], [12.466, 5.466, 9.422], [7.653, 5.768, 2.388], [1.519, 10.494, 13.312], [5.746, 8.955, 8.434], [8.054, 8.747, 0.411], [3.344, 2.89, 11.486], [6.446, 11.819, 12.612], [6.17, 6.277, 5.811], [8.603, 12.926, 9.64], [13.102, 2.274, 5.105], [3.226, 7.51, 0.335], [9.213, 6.016, 7.945], [6.772, 2.107, 4.698]], "Se": [[1.728, 7.042, 2.061], [4.326, 7.913, 6.868], [8.085, 2.809, 11.83], [2.336, 11.106, 5.554], [11.786, 4.163, 12.359], [3.521, 12.545, 2.2], [3.196, 4.03, 5.457], [11.061, 8.1, 5.255], [8.22, 5.171, 4.587], [9.452, 0.891, 11.49], [0.086, 5.449, 0.395], [0.685, 9.606, 11.083], [3.963, 0.171, 9.195], [9.978, 8.036, 8.976], [10.837, 2.994, 5.229], [7.465, 10.981, 10.594], [9.553, 4.525, 1.444], [4.814, 5.649, 0.268], [1.445, 7.563, 5.326], [3.952, 10.324, 9.422], [10.198, 8.906, 12.613], [12.319, 2.122, 1.468], [4.72, 9.136, 1.366], [1.837, 12.572, 12.205], [7.527, 6.678, 11.336], [0.388, 4.335, 4.029], [10.725, 11.779, 9.775], [12.97, 2.479, 11.298], [5.273, 4.156, 6.638], [10.375, 4.294, 9.172], [12.189, 9.828, 2.681], [7.634, 9.764, 5.296], [6.682, 10.886, 7.123], [13.174, 0.763, 3.18], [12.086, 0.184, 8.84], [2.212, 0.44, 7.606], [8.494, 0.55, 3.778], [4.181, 4.355, 3.366], [4.735, 6.597, 3.86], [7.855, 2.041, 6.842], [3.347, 0.967, 3.88], [4.676, 2.338, 9.547], [4.594, 1.714, 13.136], [1.958, 9.436, 3.977], [8.736, 7.917, 2.552], [4.838, 9.996, 12.423], [0.573, 3.538, 9.361], [10.264, 11.059, 3.317], [8.282, 2.673, 0.862], [4.374, 5.093, 11.377], [12.752, 11.314, 0.873], [0.083, 11.867, 5.868], [2.441, 8.532, 10.014], [7.842, 11.038, 1.094], [12.969, 5.773, 7.073], [7.19, 5.619, 9.225], [5.097, 0.455, 5.323]]}}, "run_times": ["a learned potential's quench at 0.5 K/ps in LAMMPS, 4 melts to a run, 4 runs (400 atoms): 5,289 to 5,653 s each on 4 vCPUs (AMD EPYC).", "a learned potential's quench of 6 small cells in LAMMPS (78 atoms): 185 s on 4 vCPUs (AMD EPYC).", "r²SCAN-D3 relaxation, 6 runs (77 to 78 atoms): 193 to 483 s each on 16 vCPUs (AMD EPYC, Intel Xeon).", "r²SCAN-D3 single point, 6 runs (77 to 78 atoms): 11 to 16 s each on 16 vCPUs (AMD EPYC, Intel Xeon).", "HSE06 single point, 6 runs (77 to 78 atoms): 29 to 44 s each on 16 vCPUs (AMD EPYC, Intel Xeon)."]}